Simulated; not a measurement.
{"series": "Thermal ALD on Co(0001) with NH3", "what_changes": "the metal's precursor", "about": "These values are gathered from the members' own records, and the series may have further members that aren't given here. A pair of members is compared in the methods that have both. The methods disagree on it if two put it in opposite orders, each by more than any stated margin, and it's otherwise too close to tell if one is within that margin. Signs are counted likewise. A percentage is null where the mean size is within the margin. Agreement between methods doesn't show that they're right.", "quantities": [{"quantity": "the lowest temperature at which the film grows, limited or not, in K", "methods_and_checks": ["Our own mean-field simulations of thermal ALD on one face of the film, every 25 °C from 50 to 650 °C, with rate constants from plane-wave DFT: rev-vdW-DF2's structures and vibrations, and each functional's single points. Doses are 10 Pa of the precursor for 2 s and 100 Pa of each co-reactant for 10 s. optB88-vdW is close kin to rev-vdW-DF2, and RPBE has no dispersion, which can give a molecule a false barrier to landing. The model has only the film's own surface and buries free carbon only where a quantity says so, so it can miss the decomposition that ends a real window. It assumes that by-products never return, so that an uphill cycle can run, that a dose of Si or B limits itself, and that just one layer of a compound film can react in a cycle, and mixes freely. It also assumes that H and a co-reactant's own species don't crowd the precursor's, though in DFT's layers they do. Many windows rest on that, so a note gives rev-vdW-DF2's value with shared crowding where it differs. Each cycle has its own list of steps, whose choice can change a carbon-bearing precursor's growth hundreds of times, and decide whether there is any. A full layer can jam, since a step's products need their whole size in it, which can give a false lack of growth. Growth can be very sensitive to those sizes: making one residue 7% smaller cut one cycle's a hundredfold, and giving fragments that differ only in H their own sizes, in place of one, moved some onsets by over 200 K, in several functionals alike. Growth counts as the film's where it's near its composition, the precursor doesn't go on depositing with its residues, and no one foreign solid stays favoured, with over one atom a nm² of its foreign elements on the face, through all the doses (in unlimited growth, the precursor's) of the last cycle, or of most of the last ones where they swing. One usually is after some dose, so a real film may be impure. Growth doesn't count as self-limited where a longer dose of the precursor, or of a co-reactant with Al or Zn, was found to raise the deposit steeply, to several layers. All four functionals put every checked deposition from a halide, a carbonyl or RuO4 too far uphill, by about half of its enthalpy's mean size, so a lack of growth, or etching, may be false even where they agree. This model missed our pass mark against published processes (70% of each outcome right, and temperatures within 50 K, better than guessing their median and 75% in order). So did an earlier version, whose cases guided its changes. It ran at its own doses, on flat faces, and is fitted to no case, but wasn't built blind to any. Growth counted, self-limited or not, at any temperature that the paper tried, unless one foreign solid stayed favoured. The figures are rev-vdW-DF2's. Its new cases are too few for a pass. Of 6 processes that grew the metal, it grew it in 3, but all of those are just old cases with one more dose. In 6 that grew an oxide or a nitride, it grew no metal, but nothing else either. For 7 precursors, its temperatures of decomposition were a mean 219 K from the published ones (42% of the absolute temperature; +162 K with its sign), or 120 K (23%; +40 K) if their carbon can become graphite, against 85 K for guessing their median. Many of the published ones are only upper bounds, and one is disputed. On the old cases, which are no test of the changes, it grew the metal in 19 of the 24 that did (RPBE in 4, and rev-vdW-DF2 in 2 if every adsorbate crowds every other), and wrongly in 3 of the 11 that didn't. It was off by 78 K (16%; +58 K) in 18 lowest reported temperatures of growth, against 47 K for guessing, and by 267 K (50%; +255 K) in 8 of decomposition, or 126 K (24%; +37 K) with graphite, against 86 K. Temperatures outside 50 to 650 °C count as those ends, and without graphite 9 of the 15 precursors didn't decompose below 650 °C. Most of the processes that grew the metal burn the ligands of Ru, Rh or Ir, and none confirms the model's growth from a chloride, or of a silicide or an aluminide. The model also missed our pass mark on published processes for Co, Cu, Ni, Pt, W and four nitrides, with no silicide or aluminide among them. They were listed beforehand, but the model was then changed after runs on closely related cycles, and a few weren't calculated. In rev-vdW-DF2 it grew the metal in 13 of 15 that did (7 if every adsorbate crowds every other, and 4 in RPBE), though two of those were only a Cu precursor's own decomposition. The count stayed at 13 until more of nitrogen's steps were added, which made it 14, but that came after these results had been seen, so the gain is no test. It grew the metal in just 2 of 12 more that had been set aside as poorer tests. It grew a conducting nitride in 2 of 10 that did, and only from 450 °C. Of 28 that gave an oxide, another nitride or nothing, it wrongly grew the conductor in 11 (4 with that crowding), and nothing in 14. With O₂ or O₃ as the only co-reactant, all 12 processes of Co, Cu, Ni and W really gave oxides, but it gave the metal in 7. It was off by a mean 122 K (23% of the absolute temperature; +89 K with its sign) in 11 lowest reported temperatures of growth, most of all on the nitrides, against 79 K for guessing their median. In 11 temperatures of decomposition, many only bounds and none on Cu or Ni, it was off by 264 K (51%; +264 K), or 135 K (26%; +84 K) with graphite, against 66 K. Those figures count as 650 °C the 2 that didn't grow below that, and the 7 that didn't decompose (1 with graphite)."], "members": [{"member": "Co(CH2CHCH2)(CO)3", "note": "None up to 923 K in r²SCAN+rVV10 and RPBE. With shared crowding, none. How much of it would form wasn't calculated. At 375 °C rev-vdW-DF2 favours solid C after Co(CH2CHCH2)(CO)3, by 1.08 eV an atom. The model keeps such atoms on top, for another dose to remove, so a real film may be less pure, or that solid. With no Hubbard U, rev-vdW-DF2 forms CoO from its elements with a static energy of -1.58 eV, 32% less in size than r²SCAN+rVV10's -2.33, so it may miss an oxide. The precursor's carbon has no sink in the model's main runs, so any that stays shuts the face, and limits the growth by assumption. A lack of deposition by the precursor alone, or a window's upper end, is therefore no sign that it's stable. In the other limit, if its carbon can also become graphite with no barrier, which may be too easy, the precursor alone first goes on depositing at 100 °C in rev-vdW-DF2. Only bare C atoms and chains become graphite, so any other fragments can jam the face, and delay that by over 100 K. Growth counts as self-limited at 650 °C in RPBE, though it's unlimited at a lower temperature. Only thresholds tell the two apart, so it may still rise in step with the dose. Near or below the simulated amounts of C*, DFT's layers rebuild the face or react, so their saturation is unsure, and a real face may go on reacting.", "rev-vdW-DF2": 648.0, "optB88-vdW": 648.0}, {"member": "Co(CO)3(NO)", "note": "None up to 923 K in optB88-vdW. In optB88-vdW it may lie at a temperature above 673 K whose equations couldn't be integrated. With shared crowding, 923 K. How much of it would form wasn't calculated. With no Hubbard U, rev-vdW-DF2 forms CoO from its elements with a static energy of -1.58 eV, 32% less in size than r²SCAN+rVV10's -2.33, so it may miss an oxide. The precursor's carbon has no sink in the model's main runs, so any that stays shuts the face, and limits the growth by assumption. A lack of deposition by the precursor alone, or a window's upper end, is therefore no sign that it's stable. In the other limit, if its carbon can also become graphite with no barrier, which may be too easy, the precursor alone first goes on depositing at 225 °C in rev-vdW-DF2. Only bare C atoms and chains become graphite, so any other fragments can jam the face, and delay that by over 100 K. Growth counts as self-limited at 550 to 650 °C in RPBE, though it's unlimited at a lower temperature. Only thresholds tell the two apart, so it may still rise in step with the dose.", "rev-vdW-DF2": 898.0, "r²SCAN+rVV10": 748.0, "RPBE": 798.0}, {"member": "Co(EtCp)2", "note": "None up to 923 K in RPBE. With shared crowding, 698 K. The cycles already deposit from 573 K in rev-vdW-DF2 (solid C), 623 K in r²SCAN+rVV10 (solid C) and 573 K in optB88-vdW (solid C), and only the favouring of that solid keeps this from counting. How much of it would form wasn't calculated. At 375 °C rev-vdW-DF2 favours solid C after Co(EtCp)2, by 0.74 eV an atom. The model keeps such atoms on top, for another dose to remove, so a real film may be less pure, or that solid. The precursor's carbon has no sink in the model's main runs, so any that stays shuts the face, and limits the growth by assumption. A lack of deposition by the precursor alone, or a window's upper end, is therefore no sign that it's stable. In the other limit, if its carbon can also become graphite with no barrier, which may be too easy, the precursor alone first goes on depositing at 200 °C in rev-vdW-DF2. Only bare C atoms and chains become graphite, so any other fragments can jam the face, and delay that by over 100 K. Near or below the simulated amounts of C*, DFT's layers rebuild the face or react, so their saturation is unsure, and a real face may go on reacting.", "rev-vdW-DF2": 648.0, "r²SCAN+rVV10": 673.0, "optB88-vdW": 648.0}, {"member": "Co(Me-amd)2", "note": "None up to 923 K in RPBE. With shared crowding, 573 K. The cycles already deposit from 498 K in rev-vdW-DF2 (solid C), 573 K in r²SCAN+rVV10 (solid C) and 523 K in optB88-vdW (solid C), and only the favouring of that solid keeps this from counting. How much of it would form wasn't calculated. At 375 °C rev-vdW-DF2 favours solid C after Co(Me-amd)2, by 0.80 eV an atom. The model keeps such atoms on top, for another dose to remove, so a real film may be less pure, or that solid. The precursor's carbon has no sink in the model's main runs, so any that stays shuts the face, and limits the growth by assumption. A lack of deposition by the precursor alone, or a window's upper end, is therefore no sign that it's stable. In the other limit, if its carbon can also become graphite with no barrier, which may be too easy, the precursor alone first goes on depositing at 250 °C in rev-vdW-DF2. Only bare C atoms and chains become graphite, so any other fragments can jam the face, and delay that by over 100 K. Each functional takes free Co(Me-amd)2 at its own lowest spin, with 1 unpaired electron in rev-vdW-DF2, but 3 in r²SCAN+rVV10. On the face they all began from rev-vdW-DF2's spin, so one that favours another may bind it too weakly, by up to several tenths of an eV. Near or below the simulated amounts of C*, DFT's layers rebuild the face or react, so their saturation is unsure, and a real face may go on reacting.", "rev-vdW-DF2": 623.0, "r²SCAN+rVV10": 623.0, "optB88-vdW": 623.0}, {"member": "Co(acac)2", "note": "None up to 923 K in RPBE. With shared crowding, 748 K. The cycles already deposit from 548 K in rev-vdW-DF2 (solid C), 623 K in r²SCAN+rVV10 (solid C) and 548 K in optB88-vdW (solid C), and only the favouring of that solid keeps this from counting. How much of it would form wasn't calculated. At 375 °C rev-vdW-DF2 favours solid C after Co(acac)2, by 0.83 eV an atom. The model keeps such atoms on top, for another dose to remove, so a real film may be less pure, or that solid. With no Hubbard U, rev-vdW-DF2 forms CoO from its elements with a static energy of -1.58 eV, 32% less in size than r²SCAN+rVV10's -2.33, so it may miss an oxide. The precursor's carbon has no sink in the model's main runs, so any that stays shuts the face, and limits the growth by assumption. A lack of deposition by the precursor alone, or a window's upper end, is therefore no sign that it's stable. In the other limit, if its carbon can also become graphite with no barrier, which may be too easy, the precursor alone first goes on depositing at 150 °C in rev-vdW-DF2. Only bare C atoms and chains become graphite, so any other fragments can jam the face, and delay that by over 100 K. Each functional takes free Co(acac)2 at its own lowest spin, with 1 unpaired electron in rev-vdW-DF2, but 3 in r²SCAN+rVV10. On the face they all began from rev-vdW-DF2's spin, so one that favours another may bind it too weakly, by up to several tenths of an eV. Near or below the simulated amounts of C*, DFT's layers rebuild the face or react, so their saturation is unsure, and a real face may go on reacting.", "rev-vdW-DF2": 648.0, "r²SCAN+rVV10": 673.0, "optB88-vdW": 648.0}, {"member": "Co(acac)3", "note": "None up to 923 K in RPBE. With shared crowding, 623 K. The cycles already deposit from 548 K in rev-vdW-DF2 (solid C), 623 K in r²SCAN+rVV10 (solid C) and 548 K in optB88-vdW (solid C), and only the favouring of that solid keeps this from counting. How much of it would form wasn't calculated. At 375 °C rev-vdW-DF2 favours solid C after Co(acac)3, by 0.74 eV an atom. The model keeps such atoms on top, for another dose to remove, so a real film may be less pure, or that solid. With no Hubbard U, rev-vdW-DF2 forms CoO from its elements with a static energy of -1.58 eV, 32% less in size than r²SCAN+rVV10's -2.33, so it may miss an oxide. As the precursor lands, a ligand already lets go of much of its hold on the metal, so its binding includes that, and its first barriers aren't those of the whole molecule. Whether a search finds such a form is partly chance, and can make similar precursors' binding differ by over 2 eV. The precursor's carbon has no sink in the model's main runs, so any that stays shuts the face, and limits the growth by assumption. A lack of deposition by the precursor alone, or a window's upper end, is therefore no sign that it's stable. In the other limit, if its carbon can also become graphite with no barrier, which may be too easy, the precursor alone first goes on depositing at 175 °C in rev-vdW-DF2. Only bare C atoms and chains become graphite, so any other fragments can jam the face, and delay that by over 100 K. At 325 °C in r²SCAN+rVV10 the cycles don't settle, but swing, and their mean is given. Such swings need the model's uniform layer, and may not be real. Near or below the simulated amounts of C*, DFT's layers rebuild the face or react, so their saturation is unsure, and a real face may go on reacting.", "rev-vdW-DF2": 648.0, "r²SCAN+rVV10": 673.0, "optB88-vdW": 648.0}, {"member": "Co(iPr-amd)2", "note": "None up to 923 K in RPBE. With shared crowding, 648 K. The cycles already deposit from 523 K in rev-vdW-DF2 (solid C), 523 K in r²SCAN+rVV10 (solid C) and 498 K in optB88-vdW (solid C), and only the favouring of that solid keeps this from counting. How much of it would form wasn't calculated. At 375 °C rev-vdW-DF2 favours solid C after Co(iPr-amd)2, by 0.71 eV an atom. The model keeps such atoms on top, for another dose to remove, so a real film may be less pure, or that solid. As the precursor lands, a ligand already lets go of much of its hold on the metal, so its binding includes that, and its first barriers aren't those of the whole molecule. Whether a search finds such a form is partly chance, and can make similar precursors' binding differ by over 2 eV. The precursor's carbon has no sink in the model's main runs, so any that stays shuts the face, and limits the growth by assumption. A lack of deposition by the precursor alone, or a window's upper end, is therefore no sign that it's stable. In the other limit, if its carbon can also become graphite with no barrier, which may be too easy, the precursor alone first goes on depositing at 375 °C in rev-vdW-DF2. Only bare C atoms and chains become graphite, so any other fragments can jam the face, and delay that by over 100 K. Each functional takes free Co(iPr-amd)2 at its own lowest spin, with 1 unpaired electron in rev-vdW-DF2, but 3 in r²SCAN+rVV10 and 3 in RPBE. On the face they all began from rev-vdW-DF2's spin, so one that favours another may bind it too weakly, by up to several tenths of an eV. Near or below the simulated amounts of C*, DFT's layers rebuild the face or react, so their saturation is unsure, and a real face may go on reacting.", "rev-vdW-DF2": 623.0, "r²SCAN+rVV10": 623.0, "optB88-vdW": 598.0}, {"member": "Co(tmeda)Cl2", "note": "None up to 923 K in RPBE. With shared crowding, 873 K. The precursor's carbon has no sink in the model's main runs, so any that stays shuts the face, and limits the growth by assumption. A lack of deposition by the precursor alone, or a window's upper end, is therefore no sign that it's stable. In the other limit, if its carbon can also become graphite with no barrier, which may be too easy, the precursor alone still stops up to 650 °C in rev-vdW-DF2. Other residues, or fragments that don't reach bare C, can still shut the face, so that is no sign of stability either.", "rev-vdW-DF2": 773.0, "r²SCAN+rVV10": 773.0, "optB88-vdW": 773.0}, {"member": "Co2(CO)8", "note": "Perhaps lower in rev-vdW-DF2, optB88-vdW and RPBE. The cycles already deposit from 323 K in r²SCAN+rVV10 (solid CoN), and only the favouring of that solid keeps this from counting. How much of it would form wasn't calculated. With no Hubbard U, rev-vdW-DF2 forms CoO from its elements with a static energy of -1.58 eV, 32% less in size than r²SCAN+rVV10's -2.33, so it may miss an oxide. The precursor's carbon has no sink in the model's main runs, so any that stays shuts the face, and limits the growth by assumption. A lack of deposition by the precursor alone, or a window's upper end, is therefore no sign that it's stable. In the other limit, if its carbon can also become graphite with no barrier, which may be too easy, the precursor alone first goes on depositing at 50 °C in rev-vdW-DF2. Only bare C atoms and chains become graphite, so any other fragments can jam the face, and delay that by over 100 K.", "rev-vdW-DF2": 323.0, "r²SCAN+rVV10": 523.0, "optB88-vdW": 323.0, "RPBE": 323.0}, {"member": "CoCl2", "note": "None up to 923 K in RPBE. Its outcome depends on steps whose tops weren't found. For this halide the functionals may err downhill. rev-vdW-DF2's enthalpy of 1/2 [CoCl2]2(g) → Co(s) + Cl2(g) at 25 °C is 0.99 eV, 40% under ωB97M-V's 1.66 (which uses the metal's measured sublimation), and optB88-vdW's is near it. So their growth, above all by the precursor alone, may be false or begin too cold. In rev-vdW-DF2 CoCl2's dose is over 10,000 times its vapour pressure at 50 to 225 °C, so it would probably just condense there. The model doesn't let it, so any growth there may be false.", "rev-vdW-DF2": 573.0, "r²SCAN+rVV10": 773.0, "optB88-vdW": 598.0}, {"member": "CoCp(CO)2", "note": "None up to 923 K in RPBE. With shared crowding, 923 K. The cycles already deposit from 573 K in rev-vdW-DF2 (solid C), 448 K in r²SCAN+rVV10 (solid C), 573 K in optB88-vdW (solid C) and 823 K in RPBE (solid C), and only the favouring of that solid keeps this from counting. How much of it would form wasn't calculated. With no Hubbard U, rev-vdW-DF2 forms CoO from its elements with a static energy of -1.58 eV, 32% less in size than r²SCAN+rVV10's -2.33, so it may miss an oxide. The precursor's carbon has no sink in the model's main runs, so any that stays shuts the face, and limits the growth by assumption. A lack of deposition by the precursor alone, or a window's upper end, is therefore no sign that it's stable. In the other limit, if its carbon can also become graphite with no barrier, which may be too easy, the precursor alone first goes on depositing at 225 °C in rev-vdW-DF2. Only bare C atoms and chains become graphite, so any other fragments can jam the face, and delay that by over 100 K. Near or below the simulated amounts of C*, DFT's layers rebuild the face or react, so their saturation is unsure, and a real face may go on reacting.", "rev-vdW-DF2": 723.0, "r²SCAN+rVV10": 698.0, "optB88-vdW": 648.0}, {"member": "CoCp2", "note": "None up to 923 K in RPBE. With shared crowding, 923 K. The cycles already deposit from 573 K in rev-vdW-DF2 (solid C), 648 K in r²SCAN+rVV10 (solid C) and 573 K in optB88-vdW (solid C), and only the favouring of that solid keeps this from counting. How much of it would form wasn't calculated. The precursor's carbon has no sink in the model's main runs, so any that stays shuts the face, and limits the growth by assumption. A lack of deposition by the precursor alone, or a window's upper end, is therefore no sign that it's stable. In the other limit, if its carbon can also become graphite with no barrier, which may be too easy, the precursor alone first goes on depositing at 200 °C in rev-vdW-DF2. Only bare C atoms and chains become graphite, so any other fragments can jam the face, and delay that by over 100 K. Near or below the simulated amounts of C*, DFT's layers rebuild the face or react, so their saturation is unsure, and a real face may go on reacting.", "rev-vdW-DF2": 723.0, "r²SCAN+rVV10": 698.0, "optB88-vdW": 648.0}, {"member": "CoH(PF3)4", "note": "None up to 923 K in rev-vdW-DF2, r²SCAN+rVV10, optB88-vdW and RPBE. With shared crowding, 323 K. The cycles already deposit from 348 K in rev-vdW-DF2 (solid Co2P), 498 K in r²SCAN+rVV10 (solid Co2P) and 323 K in optB88-vdW (solid Co2P), and only the favouring of that solid keeps this from counting. How much of it would form wasn't calculated. Growth counts as self-limited at 500 to 575 °C in rev-vdW-DF2; 625 to 650 °C in r²SCAN+rVV10, though it's unlimited at a lower temperature. Only thresholds tell the two apart, so it may still rise in step with the dose."}], "agreement": {"margin": 25.0, "all methods but RPBE": {"on_each_member's_sign": {"agree": 12, "disagree": 0}, "on_each_pair's_order": {"agree": 29, "disagree": 7, "too_close_to_tell": 29}}, "all methods": {"on_each_member's_sign": {"agree": 12, "disagree": 0}, "on_each_pair's_order": {"agree": 29, "disagree": 7, "too_close_to_tell": 29}}, "optB88-vdW against rev-vdW-DF2": {"on_each_member's_sign": {"agree": 11, "disagree": 0}, "on_each_pair's_order": {"agree": 27, "disagree": 0, "too_close_to_tell": 28}, "mean_difference": -13.6, "mean_absolute_difference_as_percent_of_the_mean_size": 2.9, "mean_absolute_difference_in_changes_between_members_as_percent_of_their_mean_size": 27.3}, "r²SCAN+rVV10 against rev-vdW-DF2": {"on_each_member's_sign": {"agree": 11, "disagree": 0}, "on_each_pair's_order": {"agree": 28, "disagree": 7, "too_close_to_tell": 20}, "mean_difference": 25.0, "mean_absolute_difference_as_percent_of_the_mean_size": 9.4, "mean_absolute_difference_in_changes_between_members_as_percent_of_their_mean_size": 68.9}, "RPBE against rev-vdW-DF2": {"on_each_member's_sign": {"agree": 2, "disagree": 0}, "on_each_pair's_order": {"agree": 1, "disagree": 0}, "mean_difference": -50.0, "mean_absolute_difference_as_percent_of_the_mean_size": 8.2, "mean_absolute_difference_in_changes_between_members_as_percent_of_their_mean_size": 17.4}}}, {"quantity": "the lowest temperature at which the precursor by itself goes on depositing its metal, or a carbide, nitride, oxide or phosphide of it, in K", "methods_and_checks": ["Our own mean-field simulations of thermal ALD on one face of the film, every 25 °C from 50 to 650 °C, with rate constants from plane-wave DFT: rev-vdW-DF2's structures and vibrations, and each functional's single points. Doses are 10 Pa of the precursor for 2 s and 100 Pa of each co-reactant for 10 s. optB88-vdW is close kin to rev-vdW-DF2, and RPBE has no dispersion, which can give a molecule a false barrier to landing. The model has only the film's own surface and buries free carbon only where a quantity says so, so it can miss the decomposition that ends a real window. It assumes that by-products never return, so that an uphill cycle can run, that a dose of Si or B limits itself, and that just one layer of a compound film can react in a cycle, and mixes freely. It also assumes that H and a co-reactant's own species don't crowd the precursor's, though in DFT's layers they do. Many windows rest on that, so a note gives rev-vdW-DF2's value with shared crowding where it differs. Each cycle has its own list of steps, whose choice can change a carbon-bearing precursor's growth hundreds of times, and decide whether there is any. A full layer can jam, since a step's products need their whole size in it, which can give a false lack of growth. Growth can be very sensitive to those sizes: making one residue 7% smaller cut one cycle's a hundredfold, and giving fragments that differ only in H their own sizes, in place of one, moved some onsets by over 200 K, in several functionals alike. Growth counts as the film's where it's near its composition, the precursor doesn't go on depositing with its residues, and no one foreign solid stays favoured, with over one atom a nm² of its foreign elements on the face, through all the doses (in unlimited growth, the precursor's) of the last cycle, or of most of the last ones where they swing. One usually is after some dose, so a real film may be impure. Growth doesn't count as self-limited where a longer dose of the precursor, or of a co-reactant with Al or Zn, was found to raise the deposit steeply, to several layers. All four functionals put every checked deposition from a halide, a carbonyl or RuO4 too far uphill, by about half of its enthalpy's mean size, so a lack of growth, or etching, may be false even where they agree. This model missed our pass mark against published processes (70% of each outcome right, and temperatures within 50 K, better than guessing their median and 75% in order). So did an earlier version, whose cases guided its changes. It ran at its own doses, on flat faces, and is fitted to no case, but wasn't built blind to any. Growth counted, self-limited or not, at any temperature that the paper tried, unless one foreign solid stayed favoured. The figures are rev-vdW-DF2's. Its new cases are too few for a pass. Of 6 processes that grew the metal, it grew it in 3, but all of those are just old cases with one more dose. In 6 that grew an oxide or a nitride, it grew no metal, but nothing else either. For 7 precursors, its temperatures of decomposition were a mean 219 K from the published ones (42% of the absolute temperature; +162 K with its sign), or 120 K (23%; +40 K) if their carbon can become graphite, against 85 K for guessing their median. Many of the published ones are only upper bounds, and one is disputed. On the old cases, which are no test of the changes, it grew the metal in 19 of the 24 that did (RPBE in 4, and rev-vdW-DF2 in 2 if every adsorbate crowds every other), and wrongly in 3 of the 11 that didn't. It was off by 78 K (16%; +58 K) in 18 lowest reported temperatures of growth, against 47 K for guessing, and by 267 K (50%; +255 K) in 8 of decomposition, or 126 K (24%; +37 K) with graphite, against 86 K. Temperatures outside 50 to 650 °C count as those ends, and without graphite 9 of the 15 precursors didn't decompose below 650 °C. Most of the processes that grew the metal burn the ligands of Ru, Rh or Ir, and none confirms the model's growth from a chloride, or of a silicide or an aluminide. The model also missed our pass mark on published processes for Co, Cu, Ni, Pt, W and four nitrides, with no silicide or aluminide among them. They were listed beforehand, but the model was then changed after runs on closely related cycles, and a few weren't calculated. In rev-vdW-DF2 it grew the metal in 13 of 15 that did (7 if every adsorbate crowds every other, and 4 in RPBE), though two of those were only a Cu precursor's own decomposition. The count stayed at 13 until more of nitrogen's steps were added, which made it 14, but that came after these results had been seen, so the gain is no test. It grew the metal in just 2 of 12 more that had been set aside as poorer tests. It grew a conducting nitride in 2 of 10 that did, and only from 450 °C. Of 28 that gave an oxide, another nitride or nothing, it wrongly grew the conductor in 11 (4 with that crowding), and nothing in 14. With O₂ or O₃ as the only co-reactant, all 12 processes of Co, Cu, Ni and W really gave oxides, but it gave the metal in 7. It was off by a mean 122 K (23% of the absolute temperature; +89 K with its sign) in 11 lowest reported temperatures of growth, most of all on the nitrides, against 79 K for guessing their median. In 11 temperatures of decomposition, many only bounds and none on Cu or Ni, it was off by 264 K (51%; +264 K), or 135 K (26%; +84 K) with graphite, against 66 K. Those figures count as 650 °C the 2 that didn't grow below that, and the 7 that didn't decompose (1 with graphite)."], "members": [{"member": "Co(CH2CHCH2)(CO)3", "note": "No temperature can be given in rev-vdW-DF2, optB88-vdW and RPBE. With shared crowding, 748 K. With no Hubbard U, rev-vdW-DF2 forms CoO from its elements with a static energy of -1.58 eV, 32% less in size than r²SCAN+rVV10's -2.33, so it may miss an oxide. The precursor's carbon has no sink in the model's main runs, so any that stays shuts the face, and limits the growth by assumption. A lack of deposition by the precursor alone, or a window's upper end, is therefore no sign that it's stable. In the other limit, if its carbon can also become graphite with no barrier, which may be too easy, the precursor alone first goes on depositing at 100 °C in rev-vdW-DF2. Only bare C atoms and chains become graphite, so any other fragments can jam the face, and delay that by over 100 K. Near or below the simulated amounts of C*, DFT's layers rebuild the face or react, so their saturation is unsure, and a real face may go on reacting."}, {"member": "Co(CO)3(NO)", "note": "No temperature can be given in RPBE. With no Hubbard U, rev-vdW-DF2 forms CoO from its elements with a static energy of -1.58 eV, 32% less in size than r²SCAN+rVV10's -2.33, so it may miss an oxide. The precursor's carbon has no sink in the model's main runs, so any that stays shuts the face, and limits the growth by assumption. A lack of deposition by the precursor alone, or a window's upper end, is therefore no sign that it's stable. In the other limit, if its carbon can also become graphite with no barrier, which may be too easy, the precursor alone first goes on depositing at 225 °C in rev-vdW-DF2. Only bare C atoms and chains become graphite, so any other fragments can jam the face, and delay that by over 100 K.", "rev-vdW-DF2": 498.0, "r²SCAN+rVV10": 448.0, "optB88-vdW": 498.0}, {"member": "Co(EtCp)2", "note": "No temperature can be given in rev-vdW-DF2, r²SCAN+rVV10, optB88-vdW and RPBE. The precursor's carbon has no sink in the model's main runs, so any that stays shuts the face, and limits the growth by assumption. A lack of deposition by the precursor alone, or a window's upper end, is therefore no sign that it's stable. In the other limit, if its carbon can also become graphite with no barrier, which may be too easy, the precursor alone first goes on depositing at 200 °C in rev-vdW-DF2. Only bare C atoms and chains become graphite, so any other fragments can jam the face, and delay that by over 100 K. Near or below the simulated amounts of C*, DFT's layers rebuild the face or react, so their saturation is unsure, and a real face may go on reacting."}, {"member": "Co(Me-amd)2", "note": "No temperature can be given in rev-vdW-DF2, r²SCAN+rVV10, optB88-vdW and RPBE. The precursor's carbon has no sink in the model's main runs, so any that stays shuts the face, and limits the growth by assumption. A lack of deposition by the precursor alone, or a window's upper end, is therefore no sign that it's stable. In the other limit, if its carbon can also become graphite with no barrier, which may be too easy, the precursor alone first goes on depositing at 250 °C in rev-vdW-DF2. Only bare C atoms and chains become graphite, so any other fragments can jam the face, and delay that by over 100 K. Each functional takes free Co(Me-amd)2 at its own lowest spin, with 1 unpaired electron in rev-vdW-DF2, but 3 in r²SCAN+rVV10. On the face they all began from rev-vdW-DF2's spin, so one that favours another may bind it too weakly, by up to several tenths of an eV. Near or below the simulated amounts of C*, DFT's layers rebuild the face or react, so their saturation is unsure, and a real face may go on reacting."}, {"member": "Co(acac)2", "note": "No temperature can be given in rev-vdW-DF2, r²SCAN+rVV10, optB88-vdW and RPBE. With no Hubbard U, rev-vdW-DF2 forms CoO from its elements with a static energy of -1.58 eV, 32% less in size than r²SCAN+rVV10's -2.33, so it may miss an oxide. The precursor's carbon has no sink in the model's main runs, so any that stays shuts the face, and limits the growth by assumption. A lack of deposition by the precursor alone, or a window's upper end, is therefore no sign that it's stable. In the other limit, if its carbon can also become graphite with no barrier, which may be too easy, the precursor alone first goes on depositing at 150 °C in rev-vdW-DF2. Only bare C atoms and chains become graphite, so any other fragments can jam the face, and delay that by over 100 K. Each functional takes free Co(acac)2 at its own lowest spin, with 1 unpaired electron in rev-vdW-DF2, but 3 in r²SCAN+rVV10. On the face they all began from rev-vdW-DF2's spin, so one that favours another may bind it too weakly, by up to several tenths of an eV. Near or below the simulated amounts of C*, DFT's layers rebuild the face or react, so their saturation is unsure, and a real face may go on reacting."}, {"member": "Co(acac)3", "note": "No temperature can be given in rev-vdW-DF2, r²SCAN+rVV10, optB88-vdW and RPBE. With no Hubbard U, rev-vdW-DF2 forms CoO from its elements with a static energy of -1.58 eV, 32% less in size than r²SCAN+rVV10's -2.33, so it may miss an oxide. As the precursor lands, a ligand already lets go of much of its hold on the metal, so its binding includes that, and its first barriers aren't those of the whole molecule. Whether a search finds such a form is partly chance, and can make similar precursors' binding differ by over 2 eV. The precursor's carbon has no sink in the model's main runs, so any that stays shuts the face, and limits the growth by assumption. A lack of deposition by the precursor alone, or a window's upper end, is therefore no sign that it's stable. In the other limit, if its carbon can also become graphite with no barrier, which may be too easy, the precursor alone first goes on depositing at 175 °C in rev-vdW-DF2. Only bare C atoms and chains become graphite, so any other fragments can jam the face, and delay that by over 100 K. Near or below the simulated amounts of C*, DFT's layers rebuild the face or react, so their saturation is unsure, and a real face may go on reacting."}, {"member": "Co(iPr-amd)2", "note": "No temperature can be given in rev-vdW-DF2, r²SCAN+rVV10, optB88-vdW and RPBE. As the precursor lands, a ligand already lets go of much of its hold on the metal, so its binding includes that, and its first barriers aren't those of the whole molecule. Whether a search finds such a form is partly chance, and can make similar precursors' binding differ by over 2 eV. The precursor's carbon has no sink in the model's main runs, so any that stays shuts the face, and limits the growth by assumption. A lack of deposition by the precursor alone, or a window's upper end, is therefore no sign that it's stable. In the other limit, if its carbon can also become graphite with no barrier, which may be too easy, the precursor alone first goes on depositing at 375 °C in rev-vdW-DF2. Only bare C atoms and chains become graphite, so any other fragments can jam the face, and delay that by over 100 K. Each functional takes free Co(iPr-amd)2 at its own lowest spin, with 1 unpaired electron in rev-vdW-DF2, but 3 in r²SCAN+rVV10 and 3 in RPBE. On the face they all began from rev-vdW-DF2's spin, so one that favours another may bind it too weakly, by up to several tenths of an eV. Near or below the simulated amounts of C*, DFT's layers rebuild the face or react, so their saturation is unsure, and a real face may go on reacting."}, {"member": "Co(tmeda)Cl2", "note": "No temperature can be given in rev-vdW-DF2, r²SCAN+rVV10, optB88-vdW and RPBE. The precursor's carbon has no sink in the model's main runs, so any that stays shuts the face, and limits the growth by assumption. A lack of deposition by the precursor alone, or a window's upper end, is therefore no sign that it's stable. In the other limit, if its carbon can also become graphite with no barrier, which may be too easy, the precursor alone still stops up to 650 °C in rev-vdW-DF2. Other residues, or fragments that don't reach bare C, can still shut the face, so that is no sign of stability either."}, {"member": "Co2(CO)8", "note": "Perhaps lower in rev-vdW-DF2, r²SCAN+rVV10, optB88-vdW and RPBE. With no Hubbard U, rev-vdW-DF2 forms CoO from its elements with a static energy of -1.58 eV, 32% less in size than r²SCAN+rVV10's -2.33, so it may miss an oxide. The precursor's carbon has no sink in the model's main runs, so any that stays shuts the face, and limits the growth by assumption. A lack of deposition by the precursor alone, or a window's upper end, is therefore no sign that it's stable. In the other limit, if its carbon can also become graphite with no barrier, which may be too easy, the precursor alone first goes on depositing at 50 °C in rev-vdW-DF2. Only bare C atoms and chains become graphite, so any other fragments can jam the face, and delay that by over 100 K.", "rev-vdW-DF2": 323.0, "r²SCAN+rVV10": 323.0, "optB88-vdW": 323.0, "RPBE": 323.0}, {"member": "CoCl2", "note": "None up to 923 K in r²SCAN+rVV10 and RPBE. Its outcome depends on steps whose tops weren't found. For this halide the functionals may err downhill. rev-vdW-DF2's enthalpy of 1/2 [CoCl2]2(g) → Co(s) + Cl2(g) at 25 °C is 0.99 eV, 40% under ωB97M-V's 1.66 (which uses the metal's measured sublimation), and optB88-vdW's is near it. So their growth, above all by the precursor alone, may be false or begin too cold. In rev-vdW-DF2 CoCl2's dose is over 10,000 times its vapour pressure at 50 to 225 °C, so it would probably just condense there. The model doesn't let it, so any growth there may be false.", "rev-vdW-DF2": 573.0, "optB88-vdW": 623.0}, {"member": "CoCp(CO)2", "note": "No temperature can be given in rev-vdW-DF2, r²SCAN+rVV10, optB88-vdW and RPBE. With no Hubbard U, rev-vdW-DF2 forms CoO from its elements with a static energy of -1.58 eV, 32% less in size than r²SCAN+rVV10's -2.33, so it may miss an oxide. The precursor's carbon has no sink in the model's main runs, so any that stays shuts the face, and limits the growth by assumption. A lack of deposition by the precursor alone, or a window's upper end, is therefore no sign that it's stable. In the other limit, if its carbon can also become graphite with no barrier, which may be too easy, the precursor alone first goes on depositing at 225 °C in rev-vdW-DF2. Only bare C atoms and chains become graphite, so any other fragments can jam the face, and delay that by over 100 K. Near or below the simulated amounts of C*, DFT's layers rebuild the face or react, so their saturation is unsure, and a real face may go on reacting."}, {"member": "CoCp2", "note": "No temperature can be given in rev-vdW-DF2, r²SCAN+rVV10, optB88-vdW and RPBE. The precursor's carbon has no sink in the model's main runs, so any that stays shuts the face, and limits the growth by assumption. A lack of deposition by the precursor alone, or a window's upper end, is therefore no sign that it's stable. In the other limit, if its carbon can also become graphite with no barrier, which may be too easy, the precursor alone first goes on depositing at 200 °C in rev-vdW-DF2. Only bare C atoms and chains become graphite, so any other fragments can jam the face, and delay that by over 100 K. Near or below the simulated amounts of C*, DFT's layers rebuild the face or react, so their saturation is unsure, and a real face may go on reacting."}, {"member": "CoH(PF3)4", "note": "None up to 923 K in RPBE. Perhaps lower in optB88-vdW.", "rev-vdW-DF2": 348.0, "r²SCAN+rVV10": 573.0, "optB88-vdW": 323.0}]}, {"quantity": "the lowest temperature at which one dose of the precursor by itself leaves a C atom a nm² in broken ligands, in K", "methods_and_checks": ["Our own mean-field simulations of thermal ALD on one face of the film, every 25 °C from 50 to 650 °C, with rate constants from plane-wave DFT: rev-vdW-DF2's structures and vibrations, and each functional's single points. Doses are 10 Pa of the precursor for 2 s and 100 Pa of each co-reactant for 10 s. optB88-vdW is close kin to rev-vdW-DF2, and RPBE has no dispersion, which can give a molecule a false barrier to landing. The model has only the film's own surface and buries free carbon only where a quantity says so, so it can miss the decomposition that ends a real window. It assumes that by-products never return, so that an uphill cycle can run, that a dose of Si or B limits itself, and that just one layer of a compound film can react in a cycle, and mixes freely. It also assumes that H and a co-reactant's own species don't crowd the precursor's, though in DFT's layers they do. Many windows rest on that, so a note gives rev-vdW-DF2's value with shared crowding where it differs. Each cycle has its own list of steps, whose choice can change a carbon-bearing precursor's growth hundreds of times, and decide whether there is any. A full layer can jam, since a step's products need their whole size in it, which can give a false lack of growth. Growth can be very sensitive to those sizes: making one residue 7% smaller cut one cycle's a hundredfold, and giving fragments that differ only in H their own sizes, in place of one, moved some onsets by over 200 K, in several functionals alike. Growth counts as the film's where it's near its composition, the precursor doesn't go on depositing with its residues, and no one foreign solid stays favoured, with over one atom a nm² of its foreign elements on the face, through all the doses (in unlimited growth, the precursor's) of the last cycle, or of most of the last ones where they swing. One usually is after some dose, so a real film may be impure. Growth doesn't count as self-limited where a longer dose of the precursor, or of a co-reactant with Al or Zn, was found to raise the deposit steeply, to several layers. All four functionals put every checked deposition from a halide, a carbonyl or RuO4 too far uphill, by about half of its enthalpy's mean size, so a lack of growth, or etching, may be false even where they agree. This model missed our pass mark against published processes (70% of each outcome right, and temperatures within 50 K, better than guessing their median and 75% in order). So did an earlier version, whose cases guided its changes. It ran at its own doses, on flat faces, and is fitted to no case, but wasn't built blind to any. Growth counted, self-limited or not, at any temperature that the paper tried, unless one foreign solid stayed favoured. The figures are rev-vdW-DF2's. Its new cases are too few for a pass. Of 6 processes that grew the metal, it grew it in 3, but all of those are just old cases with one more dose. In 6 that grew an oxide or a nitride, it grew no metal, but nothing else either. For 7 precursors, its temperatures of decomposition were a mean 219 K from the published ones (42% of the absolute temperature; +162 K with its sign), or 120 K (23%; +40 K) if their carbon can become graphite, against 85 K for guessing their median. Many of the published ones are only upper bounds, and one is disputed. On the old cases, which are no test of the changes, it grew the metal in 19 of the 24 that did (RPBE in 4, and rev-vdW-DF2 in 2 if every adsorbate crowds every other), and wrongly in 3 of the 11 that didn't. It was off by 78 K (16%; +58 K) in 18 lowest reported temperatures of growth, against 47 K for guessing, and by 267 K (50%; +255 K) in 8 of decomposition, or 126 K (24%; +37 K) with graphite, against 86 K. Temperatures outside 50 to 650 °C count as those ends, and without graphite 9 of the 15 precursors didn't decompose below 650 °C. Most of the processes that grew the metal burn the ligands of Ru, Rh or Ir, and none confirms the model's growth from a chloride, or of a silicide or an aluminide. The model also missed our pass mark on published processes for Co, Cu, Ni, Pt, W and four nitrides, with no silicide or aluminide among them. They were listed beforehand, but the model was then changed after runs on closely related cycles, and a few weren't calculated. In rev-vdW-DF2 it grew the metal in 13 of 15 that did (7 if every adsorbate crowds every other, and 4 in RPBE), though two of those were only a Cu precursor's own decomposition. The count stayed at 13 until more of nitrogen's steps were added, which made it 14, but that came after these results had been seen, so the gain is no test. It grew the metal in just 2 of 12 more that had been set aside as poorer tests. It grew a conducting nitride in 2 of 10 that did, and only from 450 °C. Of 28 that gave an oxide, another nitride or nothing, it wrongly grew the conductor in 11 (4 with that crowding), and nothing in 14. With O₂ or O₃ as the only co-reactant, all 12 processes of Co, Cu, Ni and W really gave oxides, but it gave the metal in 7. It was off by a mean 122 K (23% of the absolute temperature; +89 K with its sign) in 11 lowest reported temperatures of growth, most of all on the nitrides, against 79 K for guessing their median. In 11 temperatures of decomposition, many only bounds and none on Cu or Ni, it was off by 264 K (51%; +264 K), or 135 K (26%; +84 K) with graphite, against 66 K. Those figures count as 650 °C the 2 that didn't grow below that, and the 7 that didn't decompose (1 with graphite)."], "members": [{"member": "Co(CH2CHCH2)(CO)3", "note": "Perhaps lower in rev-vdW-DF2, r²SCAN+rVV10, optB88-vdW and RPBE. With no Hubbard U, rev-vdW-DF2 forms CoO from its elements with a static energy of -1.58 eV, 32% less in size than r²SCAN+rVV10's -2.33, so it may miss an oxide. The precursor's carbon has no sink in the model's main runs, so any that stays shuts the face, and limits the growth by assumption. A lack of deposition by the precursor alone, or a window's upper end, is therefore no sign that it's stable. In the other limit, if its carbon can also become graphite with no barrier, which may be too easy, the precursor alone first goes on depositing at 100 °C in rev-vdW-DF2. Only bare C atoms and chains become graphite, so any other fragments can jam the face, and delay that by over 100 K. Near or below the simulated amounts of C*, DFT's layers rebuild the face or react, so their saturation is unsure, and a real face may go on reacting.", "rev-vdW-DF2": 323.0, "r²SCAN+rVV10": 323.0, "optB88-vdW": 323.0, "RPBE": 323.0}, {"member": "Co(CO)3(NO)", "note": "None up to 923 K in rev-vdW-DF2, r²SCAN+rVV10, optB88-vdW and RPBE. In optB88-vdW it may lie at a temperature above 673 K whose equations couldn't be integrated. With no Hubbard U, rev-vdW-DF2 forms CoO from its elements with a static energy of -1.58 eV, 32% less in size than r²SCAN+rVV10's -2.33, so it may miss an oxide. The precursor's carbon has no sink in the model's main runs, so any that stays shuts the face, and limits the growth by assumption. A lack of deposition by the precursor alone, or a window's upper end, is therefore no sign that it's stable. In the other limit, if its carbon can also become graphite with no barrier, which may be too easy, the precursor alone first goes on depositing at 225 °C in rev-vdW-DF2. Only bare C atoms and chains become graphite, so any other fragments can jam the face, and delay that by over 100 K."}, {"member": "Co(EtCp)2", "note": "None up to 923 K in RPBE. Perhaps lower in rev-vdW-DF2, r²SCAN+rVV10 and optB88-vdW. The precursor's carbon has no sink in the model's main runs, so any that stays shuts the face, and limits the growth by assumption. A lack of deposition by the precursor alone, or a window's upper end, is therefore no sign that it's stable. In the other limit, if its carbon can also become graphite with no barrier, which may be too easy, the precursor alone first goes on depositing at 200 °C in rev-vdW-DF2. Only bare C atoms and chains become graphite, so any other fragments can jam the face, and delay that by over 100 K. Near or below the simulated amounts of C*, DFT's layers rebuild the face or react, so their saturation is unsure, and a real face may go on reacting.", "rev-vdW-DF2": 323.0, "r²SCAN+rVV10": 323.0, "optB88-vdW": 323.0}, {"member": "Co(Me-amd)2", "note": "None up to 923 K in RPBE. Perhaps lower in rev-vdW-DF2, r²SCAN+rVV10 and optB88-vdW. The precursor's carbon has no sink in the model's main runs, so any that stays shuts the face, and limits the growth by assumption. A lack of deposition by the precursor alone, or a window's upper end, is therefore no sign that it's stable. In the other limit, if its carbon can also become graphite with no barrier, which may be too easy, the precursor alone first goes on depositing at 250 °C in rev-vdW-DF2. Only bare C atoms and chains become graphite, so any other fragments can jam the face, and delay that by over 100 K. Each functional takes free Co(Me-amd)2 at its own lowest spin, with 1 unpaired electron in rev-vdW-DF2, but 3 in r²SCAN+rVV10. On the face they all began from rev-vdW-DF2's spin, so one that favours another may bind it too weakly, by up to several tenths of an eV. Near or below the simulated amounts of C*, DFT's layers rebuild the face or react, so their saturation is unsure, and a real face may go on reacting.", "rev-vdW-DF2": 323.0, "r²SCAN+rVV10": 323.0, "optB88-vdW": 323.0}, {"member": "Co(acac)2", "note": "None up to 923 K in RPBE. Perhaps lower in rev-vdW-DF2, r²SCAN+rVV10 and optB88-vdW. With no Hubbard U, rev-vdW-DF2 forms CoO from its elements with a static energy of -1.58 eV, 32% less in size than r²SCAN+rVV10's -2.33, so it may miss an oxide. The precursor's carbon has no sink in the model's main runs, so any that stays shuts the face, and limits the growth by assumption. A lack of deposition by the precursor alone, or a window's upper end, is therefore no sign that it's stable. In the other limit, if its carbon can also become graphite with no barrier, which may be too easy, the precursor alone first goes on depositing at 150 °C in rev-vdW-DF2. Only bare C atoms and chains become graphite, so any other fragments can jam the face, and delay that by over 100 K. Each functional takes free Co(acac)2 at its own lowest spin, with 1 unpaired electron in rev-vdW-DF2, but 3 in r²SCAN+rVV10. On the face they all began from rev-vdW-DF2's spin, so one that favours another may bind it too weakly, by up to several tenths of an eV. Near or below the simulated amounts of C*, DFT's layers rebuild the face or react, so their saturation is unsure, and a real face may go on reacting.", "rev-vdW-DF2": 323.0, "r²SCAN+rVV10": 323.0, "optB88-vdW": 323.0}, {"member": "Co(acac)3", "note": "None up to 923 K in RPBE. Perhaps lower in rev-vdW-DF2, r²SCAN+rVV10 and optB88-vdW. With no Hubbard U, rev-vdW-DF2 forms CoO from its elements with a static energy of -1.58 eV, 32% less in size than r²SCAN+rVV10's -2.33, so it may miss an oxide. As the precursor lands, a ligand already lets go of much of its hold on the metal, so its binding includes that, and its first barriers aren't those of the whole molecule. Whether a search finds such a form is partly chance, and can make similar precursors' binding differ by over 2 eV. The precursor's carbon has no sink in the model's main runs, so any that stays shuts the face, and limits the growth by assumption. A lack of deposition by the precursor alone, or a window's upper end, is therefore no sign that it's stable. In the other limit, if its carbon can also become graphite with no barrier, which may be too easy, the precursor alone first goes on depositing at 175 °C in rev-vdW-DF2. Only bare C atoms and chains become graphite, so any other fragments can jam the face, and delay that by over 100 K. Near or below the simulated amounts of C*, DFT's layers rebuild the face or react, so their saturation is unsure, and a real face may go on reacting.", "rev-vdW-DF2": 323.0, "r²SCAN+rVV10": 323.0, "optB88-vdW": 323.0}, {"member": "Co(iPr-amd)2", "note": "None up to 923 K in RPBE. Perhaps lower in rev-vdW-DF2, r²SCAN+rVV10 and optB88-vdW. As the precursor lands, a ligand already lets go of much of its hold on the metal, so its binding includes that, and its first barriers aren't those of the whole molecule. Whether a search finds such a form is partly chance, and can make similar precursors' binding differ by over 2 eV. The precursor's carbon has no sink in the model's main runs, so any that stays shuts the face, and limits the growth by assumption. A lack of deposition by the precursor alone, or a window's upper end, is therefore no sign that it's stable. In the other limit, if its carbon can also become graphite with no barrier, which may be too easy, the precursor alone first goes on depositing at 375 °C in rev-vdW-DF2. Only bare C atoms and chains become graphite, so any other fragments can jam the face, and delay that by over 100 K. Each functional takes free Co(iPr-amd)2 at its own lowest spin, with 1 unpaired electron in rev-vdW-DF2, but 3 in r²SCAN+rVV10 and 3 in RPBE. On the face they all began from rev-vdW-DF2's spin, so one that favours another may bind it too weakly, by up to several tenths of an eV. Near or below the simulated amounts of C*, DFT's layers rebuild the face or react, so their saturation is unsure, and a real face may go on reacting.", "rev-vdW-DF2": 323.0, "r²SCAN+rVV10": 323.0, "optB88-vdW": 323.0}, {"member": "Co(tmeda)Cl2", "note": "None up to 923 K in RPBE. The precursor's carbon has no sink in the model's main runs, so any that stays shuts the face, and limits the growth by assumption. A lack of deposition by the precursor alone, or a window's upper end, is therefore no sign that it's stable. In the other limit, if its carbon can also become graphite with no barrier, which may be too easy, the precursor alone still stops up to 650 °C in rev-vdW-DF2. Other residues, or fragments that don't reach bare C, can still shut the face, so that is no sign of stability either.", "r²SCAN+rVV10": 498.0}, {"member": "Co2(CO)8", "note": "None up to 923 K in rev-vdW-DF2, r²SCAN+rVV10, optB88-vdW and RPBE. With no Hubbard U, rev-vdW-DF2 forms CoO from its elements with a static energy of -1.58 eV, 32% less in size than r²SCAN+rVV10's -2.33, so it may miss an oxide. The precursor's carbon has no sink in the model's main runs, so any that stays shuts the face, and limits the growth by assumption. A lack of deposition by the precursor alone, or a window's upper end, is therefore no sign that it's stable. In the other limit, if its carbon can also become graphite with no barrier, which may be too easy, the precursor alone first goes on depositing at 50 °C in rev-vdW-DF2. Only bare C atoms and chains become graphite, so any other fragments can jam the face, and delay that by over 100 K."}, {"member": "CoCp(CO)2", "note": "Perhaps lower in rev-vdW-DF2, r²SCAN+rVV10 and optB88-vdW. With no Hubbard U, rev-vdW-DF2 forms CoO from its elements with a static energy of -1.58 eV, 32% less in size than r²SCAN+rVV10's -2.33, so it may miss an oxide. The precursor's carbon has no sink in the model's main runs, so any that stays shuts the face, and limits the growth by assumption. A lack of deposition by the precursor alone, or a window's upper end, is therefore no sign that it's stable. In the other limit, if its carbon can also become graphite with no barrier, which may be too easy, the precursor alone first goes on depositing at 225 °C in rev-vdW-DF2. Only bare C atoms and chains become graphite, so any other fragments can jam the face, and delay that by over 100 K. Near or below the simulated amounts of C*, DFT's layers rebuild the face or react, so their saturation is unsure, and a real face may go on reacting.", "rev-vdW-DF2": 323.0, "r²SCAN+rVV10": 323.0, "optB88-vdW": 323.0, "RPBE": 423.0}, {"member": "CoCp2", "note": "None up to 923 K in RPBE. Perhaps lower in rev-vdW-DF2, r²SCAN+rVV10 and optB88-vdW. The precursor's carbon has no sink in the model's main runs, so any that stays shuts the face, and limits the growth by assumption. A lack of deposition by the precursor alone, or a window's upper end, is therefore no sign that it's stable. In the other limit, if its carbon can also become graphite with no barrier, which may be too easy, the precursor alone first goes on depositing at 200 °C in rev-vdW-DF2. Only bare C atoms and chains become graphite, so any other fragments can jam the face, and delay that by over 100 K. Near or below the simulated amounts of C*, DFT's layers rebuild the face or react, so their saturation is unsure, and a real face may go on reacting.", "rev-vdW-DF2": 323.0, "r²SCAN+rVV10": 323.0, "optB88-vdW": 323.0}]}, {"quantity": "the lowest temperature at which the precursor by itself goes on depositing if its carbon can also become graphite with no barrier, in K", "methods_and_checks": ["Our own mean-field simulations of thermal ALD on one face of the film, every 25 °C from 50 to 650 °C, with rate constants from plane-wave DFT: rev-vdW-DF2's structures and vibrations, and each functional's single points. Doses are 10 Pa of the precursor for 2 s and 100 Pa of each co-reactant for 10 s. optB88-vdW is close kin to rev-vdW-DF2, and RPBE has no dispersion, which can give a molecule a false barrier to landing. The model has only the film's own surface and buries free carbon only where a quantity says so, so it can miss the decomposition that ends a real window. It assumes that by-products never return, so that an uphill cycle can run, that a dose of Si or B limits itself, and that just one layer of a compound film can react in a cycle, and mixes freely. It also assumes that H and a co-reactant's own species don't crowd the precursor's, though in DFT's layers they do. Many windows rest on that, so a note gives rev-vdW-DF2's value with shared crowding where it differs. Each cycle has its own list of steps, whose choice can change a carbon-bearing precursor's growth hundreds of times, and decide whether there is any. A full layer can jam, since a step's products need their whole size in it, which can give a false lack of growth. Growth can be very sensitive to those sizes: making one residue 7% smaller cut one cycle's a hundredfold, and giving fragments that differ only in H their own sizes, in place of one, moved some onsets by over 200 K, in several functionals alike. Growth counts as the film's where it's near its composition, the precursor doesn't go on depositing with its residues, and no one foreign solid stays favoured, with over one atom a nm² of its foreign elements on the face, through all the doses (in unlimited growth, the precursor's) of the last cycle, or of most of the last ones where they swing. One usually is after some dose, so a real film may be impure. Growth doesn't count as self-limited where a longer dose of the precursor, or of a co-reactant with Al or Zn, was found to raise the deposit steeply, to several layers. All four functionals put every checked deposition from a halide, a carbonyl or RuO4 too far uphill, by about half of its enthalpy's mean size, so a lack of growth, or etching, may be false even where they agree. This model missed our pass mark against published processes (70% of each outcome right, and temperatures within 50 K, better than guessing their median and 75% in order). So did an earlier version, whose cases guided its changes. It ran at its own doses, on flat faces, and is fitted to no case, but wasn't built blind to any. Growth counted, self-limited or not, at any temperature that the paper tried, unless one foreign solid stayed favoured. The figures are rev-vdW-DF2's. Its new cases are too few for a pass. Of 6 processes that grew the metal, it grew it in 3, but all of those are just old cases with one more dose. In 6 that grew an oxide or a nitride, it grew no metal, but nothing else either. For 7 precursors, its temperatures of decomposition were a mean 219 K from the published ones (42% of the absolute temperature; +162 K with its sign), or 120 K (23%; +40 K) if their carbon can become graphite, against 85 K for guessing their median. Many of the published ones are only upper bounds, and one is disputed. On the old cases, which are no test of the changes, it grew the metal in 19 of the 24 that did (RPBE in 4, and rev-vdW-DF2 in 2 if every adsorbate crowds every other), and wrongly in 3 of the 11 that didn't. It was off by 78 K (16%; +58 K) in 18 lowest reported temperatures of growth, against 47 K for guessing, and by 267 K (50%; +255 K) in 8 of decomposition, or 126 K (24%; +37 K) with graphite, against 86 K. Temperatures outside 50 to 650 °C count as those ends, and without graphite 9 of the 15 precursors didn't decompose below 650 °C. Most of the processes that grew the metal burn the ligands of Ru, Rh or Ir, and none confirms the model's growth from a chloride, or of a silicide or an aluminide. The model also missed our pass mark on published processes for Co, Cu, Ni, Pt, W and four nitrides, with no silicide or aluminide among them. They were listed beforehand, but the model was then changed after runs on closely related cycles, and a few weren't calculated. In rev-vdW-DF2 it grew the metal in 13 of 15 that did (7 if every adsorbate crowds every other, and 4 in RPBE), though two of those were only a Cu precursor's own decomposition. The count stayed at 13 until more of nitrogen's steps were added, which made it 14, but that came after these results had been seen, so the gain is no test. It grew the metal in just 2 of 12 more that had been set aside as poorer tests. It grew a conducting nitride in 2 of 10 that did, and only from 450 °C. Of 28 that gave an oxide, another nitride or nothing, it wrongly grew the conductor in 11 (4 with that crowding), and nothing in 14. With O₂ or O₃ as the only co-reactant, all 12 processes of Co, Cu, Ni and W really gave oxides, but it gave the metal in 7. It was off by a mean 122 K (23% of the absolute temperature; +89 K with its sign) in 11 lowest reported temperatures of growth, most of all on the nitrides, against 79 K for guessing their median. In 11 temperatures of decomposition, many only bounds and none on Cu or Ni, it was off by 264 K (51%; +264 K), or 135 K (26%; +84 K) with graphite, against 66 K. Those figures count as 650 °C the 2 that didn't grow below that, and the 7 that didn't decompose (1 with graphite)."], "members": [{"member": "Co(CH2CHCH2)(CO)3", "note": "With shared crowding, 423 K. With no Hubbard U, rev-vdW-DF2 forms CoO from its elements with a static energy of -1.58 eV, 32% less in size than r²SCAN+rVV10's -2.33, so it may miss an oxide. The precursor's carbon has no sink in the model's main runs, so any that stays shuts the face, and limits the growth by assumption. A lack of deposition by the precursor alone, or a window's upper end, is therefore no sign that it's stable. In the other limit, if its carbon can also become graphite with no barrier, which may be too easy, the precursor alone first goes on depositing at 100 °C in rev-vdW-DF2. Only bare C atoms and chains become graphite, so any other fragments can jam the face, and delay that by over 100 K. Near or below the simulated amounts of C*, DFT's layers rebuild the face or react, so their saturation is unsure, and a real face may go on reacting.", "rev-vdW-DF2": 373.0, "r²SCAN+rVV10": 423.0, "optB88-vdW": 398.0, "RPBE": 423.0}, {"member": "Co(CO)3(NO)", "note": "No temperature can be given in RPBE. With no Hubbard U, rev-vdW-DF2 forms CoO from its elements with a static energy of -1.58 eV, 32% less in size than r²SCAN+rVV10's -2.33, so it may miss an oxide. The precursor's carbon has no sink in the model's main runs, so any that stays shuts the face, and limits the growth by assumption. A lack of deposition by the precursor alone, or a window's upper end, is therefore no sign that it's stable. In the other limit, if its carbon can also become graphite with no barrier, which may be too easy, the precursor alone first goes on depositing at 225 °C in rev-vdW-DF2. Only bare C atoms and chains become graphite, so any other fragments can jam the face, and delay that by over 100 K.", "rev-vdW-DF2": 498.0, "r²SCAN+rVV10": 448.0, "optB88-vdW": 498.0}, {"member": "Co(EtCp)2", "note": "No temperature can be given in RPBE. With shared crowding, 498 K. The precursor's carbon has no sink in the model's main runs, so any that stays shuts the face, and limits the growth by assumption. A lack of deposition by the precursor alone, or a window's upper end, is therefore no sign that it's stable. In the other limit, if its carbon can also become graphite with no barrier, which may be too easy, the precursor alone first goes on depositing at 200 °C in rev-vdW-DF2. Only bare C atoms and chains become graphite, so any other fragments can jam the face, and delay that by over 100 K. Near or below the simulated amounts of C*, DFT's layers rebuild the face or react, so their saturation is unsure, and a real face may go on reacting."}, {"member": "Co(Me-amd)2", "note": "No temperature can be given in RPBE. The precursor's carbon has no sink in the model's main runs, so any that stays shuts the face, and limits the growth by assumption. A lack of deposition by the precursor alone, or a window's upper end, is therefore no sign that it's stable. In the other limit, if its carbon can also become graphite with no barrier, which may be too easy, the precursor alone first goes on depositing at 250 °C in rev-vdW-DF2. Only bare C atoms and chains become graphite, so any other fragments can jam the face, and delay that by over 100 K. Each functional takes free Co(Me-amd)2 at its own lowest spin, with 1 unpaired electron in rev-vdW-DF2, but 3 in r²SCAN+rVV10. On the face they all began from rev-vdW-DF2's spin, so one that favours another may bind it too weakly, by up to several tenths of an eV. Near or below the simulated amounts of C*, DFT's layers rebuild the face or react, so their saturation is unsure, and a real face may go on reacting.", "rev-vdW-DF2": 523.0, "r²SCAN+rVV10": 573.0, "optB88-vdW": 548.0}, {"member": "Co(acac)2", "note": "No temperature can be given in RPBE. With no Hubbard U, rev-vdW-DF2 forms CoO from its elements with a static energy of -1.58 eV, 32% less in size than r²SCAN+rVV10's -2.33, so it may miss an oxide. The precursor's carbon has no sink in the model's main runs, so any that stays shuts the face, and limits the growth by assumption. A lack of deposition by the precursor alone, or a window's upper end, is therefore no sign that it's stable. In the other limit, if its carbon can also become graphite with no barrier, which may be too easy, the precursor alone first goes on depositing at 150 °C in rev-vdW-DF2. Only bare C atoms and chains become graphite, so any other fragments can jam the face, and delay that by over 100 K. Each functional takes free Co(acac)2 at its own lowest spin, with 1 unpaired electron in rev-vdW-DF2, but 3 in r²SCAN+rVV10. On the face they all began from rev-vdW-DF2's spin, so one that favours another may bind it too weakly, by up to several tenths of an eV. Near or below the simulated amounts of C*, DFT's layers rebuild the face or react, so their saturation is unsure, and a real face may go on reacting.", "rev-vdW-DF2": 423.0, "optB88-vdW": 423.0}, {"member": "Co(acac)3", "note": "No temperature can be given in RPBE. With no Hubbard U, rev-vdW-DF2 forms CoO from its elements with a static energy of -1.58 eV, 32% less in size than r²SCAN+rVV10's -2.33, so it may miss an oxide. As the precursor lands, a ligand already lets go of much of its hold on the metal, so its binding includes that, and its first barriers aren't those of the whole molecule. Whether a search finds such a form is partly chance, and can make similar precursors' binding differ by over 2 eV. The precursor's carbon has no sink in the model's main runs, so any that stays shuts the face, and limits the growth by assumption. A lack of deposition by the precursor alone, or a window's upper end, is therefore no sign that it's stable. In the other limit, if its carbon can also become graphite with no barrier, which may be too easy, the precursor alone first goes on depositing at 175 °C in rev-vdW-DF2. Only bare C atoms and chains become graphite, so any other fragments can jam the face, and delay that by over 100 K. Near or below the simulated amounts of C*, DFT's layers rebuild the face or react, so their saturation is unsure, and a real face may go on reacting.", "rev-vdW-DF2": 448.0, "optB88-vdW": 423.0}, {"member": "Co(iPr-amd)2", "note": "No temperature can be given in RPBE. As the precursor lands, a ligand already lets go of much of its hold on the metal, so its binding includes that, and its first barriers aren't those of the whole molecule. Whether a search finds such a form is partly chance, and can make similar precursors' binding differ by over 2 eV. The precursor's carbon has no sink in the model's main runs, so any that stays shuts the face, and limits the growth by assumption. A lack of deposition by the precursor alone, or a window's upper end, is therefore no sign that it's stable. In the other limit, if its carbon can also become graphite with no barrier, which may be too easy, the precursor alone first goes on depositing at 375 °C in rev-vdW-DF2. Only bare C atoms and chains become graphite, so any other fragments can jam the face, and delay that by over 100 K. Each functional takes free Co(iPr-amd)2 at its own lowest spin, with 1 unpaired electron in rev-vdW-DF2, but 3 in r²SCAN+rVV10 and 3 in RPBE. On the face they all began from rev-vdW-DF2's spin, so one that favours another may bind it too weakly, by up to several tenths of an eV. Near or below the simulated amounts of C*, DFT's layers rebuild the face or react, so their saturation is unsure, and a real face may go on reacting.", "rev-vdW-DF2": 648.0, "optB88-vdW": 648.0}, {"member": "Co(tmeda)Cl2", "note": "No temperature can be given in rev-vdW-DF2, r²SCAN+rVV10, optB88-vdW and RPBE. The precursor's carbon has no sink in the model's main runs, so any that stays shuts the face, and limits the growth by assumption. A lack of deposition by the precursor alone, or a window's upper end, is therefore no sign that it's stable. In the other limit, if its carbon can also become graphite with no barrier, which may be too easy, the precursor alone still stops up to 650 °C in rev-vdW-DF2. Other residues, or fragments that don't reach bare C, can still shut the face, so that is no sign of stability either."}, {"member": "Co2(CO)8", "note": "Perhaps lower in rev-vdW-DF2, r²SCAN+rVV10, optB88-vdW and RPBE. With no Hubbard U, rev-vdW-DF2 forms CoO from its elements with a static energy of -1.58 eV, 32% less in size than r²SCAN+rVV10's -2.33, so it may miss an oxide. The precursor's carbon has no sink in the model's main runs, so any that stays shuts the face, and limits the growth by assumption. A lack of deposition by the precursor alone, or a window's upper end, is therefore no sign that it's stable. In the other limit, if its carbon can also become graphite with no barrier, which may be too easy, the precursor alone first goes on depositing at 50 °C in rev-vdW-DF2. Only bare C atoms and chains become graphite, so any other fragments can jam the face, and delay that by over 100 K.", "rev-vdW-DF2": 323.0, "r²SCAN+rVV10": 323.0, "optB88-vdW": 323.0, "RPBE": 323.0}, {"member": "CoCp(CO)2", "note": "With shared crowding, 523 K. With no Hubbard U, rev-vdW-DF2 forms CoO from its elements with a static energy of -1.58 eV, 32% less in size than r²SCAN+rVV10's -2.33, so it may miss an oxide. The precursor's carbon has no sink in the model's main runs, so any that stays shuts the face, and limits the growth by assumption. A lack of deposition by the precursor alone, or a window's upper end, is therefore no sign that it's stable. In the other limit, if its carbon can also become graphite with no barrier, which may be too easy, the precursor alone first goes on depositing at 225 °C in rev-vdW-DF2. Only bare C atoms and chains become graphite, so any other fragments can jam the face, and delay that by over 100 K. Near or below the simulated amounts of C*, DFT's layers rebuild the face or react, so their saturation is unsure, and a real face may go on reacting.", "rev-vdW-DF2": 498.0, "r²SCAN+rVV10": 548.0, "optB88-vdW": 548.0, "RPBE": 548.0}, {"member": "CoCp2", "note": "No temperature can be given in RPBE. With shared crowding, 498 K. The precursor's carbon has no sink in the model's main runs, so any that stays shuts the face, and limits the growth by assumption. A lack of deposition by the precursor alone, or a window's upper end, is therefore no sign that it's stable. In the other limit, if its carbon can also become graphite with no barrier, which may be too easy, the precursor alone first goes on depositing at 200 °C in rev-vdW-DF2. Only bare C atoms and chains become graphite, so any other fragments can jam the face, and delay that by over 100 K. Near or below the simulated amounts of C*, DFT's layers rebuild the face or react, so their saturation is unsure, and a real face may go on reacting.", "r²SCAN+rVV10": 523.0, "optB88-vdW": 523.0}]}, {"quantity": "the width of the film's window of self-limited growth up to 400 °C, in K (25 for each temperature in it)", "methods_and_checks": ["Our own mean-field simulations of thermal ALD on one face of the film, every 25 °C from 50 to 650 °C, with rate constants from plane-wave DFT: rev-vdW-DF2's structures and vibrations, and each functional's single points. Doses are 10 Pa of the precursor for 2 s and 100 Pa of each co-reactant for 10 s. optB88-vdW is close kin to rev-vdW-DF2, and RPBE has no dispersion, which can give a molecule a false barrier to landing. The model has only the film's own surface and buries free carbon only where a quantity says so, so it can miss the decomposition that ends a real window. It assumes that by-products never return, so that an uphill cycle can run, that a dose of Si or B limits itself, and that just one layer of a compound film can react in a cycle, and mixes freely. It also assumes that H and a co-reactant's own species don't crowd the precursor's, though in DFT's layers they do. Many windows rest on that, so a note gives rev-vdW-DF2's value with shared crowding where it differs. Each cycle has its own list of steps, whose choice can change a carbon-bearing precursor's growth hundreds of times, and decide whether there is any. A full layer can jam, since a step's products need their whole size in it, which can give a false lack of growth. Growth can be very sensitive to those sizes: making one residue 7% smaller cut one cycle's a hundredfold, and giving fragments that differ only in H their own sizes, in place of one, moved some onsets by over 200 K, in several functionals alike. Growth counts as the film's where it's near its composition, the precursor doesn't go on depositing with its residues, and no one foreign solid stays favoured, with over one atom a nm² of its foreign elements on the face, through all the doses (in unlimited growth, the precursor's) of the last cycle, or of most of the last ones where they swing. One usually is after some dose, so a real film may be impure. Growth doesn't count as self-limited where a longer dose of the precursor, or of a co-reactant with Al or Zn, was found to raise the deposit steeply, to several layers. All four functionals put every checked deposition from a halide, a carbonyl or RuO4 too far uphill, by about half of its enthalpy's mean size, so a lack of growth, or etching, may be false even where they agree. This model missed our pass mark against published processes (70% of each outcome right, and temperatures within 50 K, better than guessing their median and 75% in order). So did an earlier version, whose cases guided its changes. It ran at its own doses, on flat faces, and is fitted to no case, but wasn't built blind to any. Growth counted, self-limited or not, at any temperature that the paper tried, unless one foreign solid stayed favoured. The figures are rev-vdW-DF2's. Its new cases are too few for a pass. Of 6 processes that grew the metal, it grew it in 3, but all of those are just old cases with one more dose. In 6 that grew an oxide or a nitride, it grew no metal, but nothing else either. For 7 precursors, its temperatures of decomposition were a mean 219 K from the published ones (42% of the absolute temperature; +162 K with its sign), or 120 K (23%; +40 K) if their carbon can become graphite, against 85 K for guessing their median. Many of the published ones are only upper bounds, and one is disputed. On the old cases, which are no test of the changes, it grew the metal in 19 of the 24 that did (RPBE in 4, and rev-vdW-DF2 in 2 if every adsorbate crowds every other), and wrongly in 3 of the 11 that didn't. It was off by 78 K (16%; +58 K) in 18 lowest reported temperatures of growth, against 47 K for guessing, and by 267 K (50%; +255 K) in 8 of decomposition, or 126 K (24%; +37 K) with graphite, against 86 K. Temperatures outside 50 to 650 °C count as those ends, and without graphite 9 of the 15 precursors didn't decompose below 650 °C. Most of the processes that grew the metal burn the ligands of Ru, Rh or Ir, and none confirms the model's growth from a chloride, or of a silicide or an aluminide. The model also missed our pass mark on published processes for Co, Cu, Ni, Pt, W and four nitrides, with no silicide or aluminide among them. They were listed beforehand, but the model was then changed after runs on closely related cycles, and a few weren't calculated. In rev-vdW-DF2 it grew the metal in 13 of 15 that did (7 if every adsorbate crowds every other, and 4 in RPBE), though two of those were only a Cu precursor's own decomposition. The count stayed at 13 until more of nitrogen's steps were added, which made it 14, but that came after these results had been seen, so the gain is no test. It grew the metal in just 2 of 12 more that had been set aside as poorer tests. It grew a conducting nitride in 2 of 10 that did, and only from 450 °C. Of 28 that gave an oxide, another nitride or nothing, it wrongly grew the conductor in 11 (4 with that crowding), and nothing in 14. With O₂ or O₃ as the only co-reactant, all 12 processes of Co, Cu, Ni and W really gave oxides, but it gave the metal in 7. It was off by a mean 122 K (23% of the absolute temperature; +89 K with its sign) in 11 lowest reported temperatures of growth, most of all on the nitrides, against 79 K for guessing their median. In 11 temperatures of decomposition, many only bounds and none on Cu or Ni, it was off by 264 K (51%; +264 K), or 135 K (26%; +84 K) with graphite, against 66 K. Those figures count as 650 °C the 2 that didn't grow below that, and the 7 that didn't decompose (1 with graphite)."], "members": [{"member": "Co(CH2CHCH2)(CO)3", "note": "With shared crowding, 0 K. The precursor's own deposition leaves 0 K of rev-vdW-DF2's window if its carbon can also become graphite with no barrier. At 375 °C rev-vdW-DF2 favours solid C after Co(CH2CHCH2)(CO)3, by 1.08 eV an atom. The model keeps such atoms on top, for another dose to remove, so a real film may be less pure, or that solid. With no Hubbard U, rev-vdW-DF2 forms CoO from its elements with a static energy of -1.58 eV, 32% less in size than r²SCAN+rVV10's -2.33, so it may miss an oxide. The precursor's carbon has no sink in the model's main runs, so any that stays shuts the face, and limits the growth by assumption. A lack of deposition by the precursor alone, or a window's upper end, is therefore no sign that it's stable. In the other limit, if its carbon can also become graphite with no barrier, which may be too easy, the precursor alone first goes on depositing at 100 °C in rev-vdW-DF2. Only bare C atoms and chains become graphite, so any other fragments can jam the face, and delay that by over 100 K. Growth counts as self-limited at 650 °C in RPBE, though it's unlimited at a lower temperature. Only thresholds tell the two apart, so it may still rise in step with the dose. Near or below the simulated amounts of C*, DFT's layers rebuild the face or react, so their saturation is unsure, and a real face may go on reacting.", "rev-vdW-DF2": 25.0, "r²SCAN+rVV10": 0.0, "optB88-vdW": 50.0, "RPBE": 0.0}, {"member": "Co(CO)3(NO)", "note": "With no Hubbard U, rev-vdW-DF2 forms CoO from its elements with a static energy of -1.58 eV, 32% less in size than r²SCAN+rVV10's -2.33, so it may miss an oxide. The precursor's carbon has no sink in the model's main runs, so any that stays shuts the face, and limits the growth by assumption. A lack of deposition by the precursor alone, or a window's upper end, is therefore no sign that it's stable. In the other limit, if its carbon can also become graphite with no barrier, which may be too easy, the precursor alone first goes on depositing at 225 °C in rev-vdW-DF2. Only bare C atoms and chains become graphite, so any other fragments can jam the face, and delay that by over 100 K. Growth counts as self-limited at 550 to 650 °C in RPBE, though it's unlimited at a lower temperature. Only thresholds tell the two apart, so it may still rise in step with the dose.", "rev-vdW-DF2": 0.0, "r²SCAN+rVV10": 0.0, "optB88-vdW": 0.0, "RPBE": 0.0}, {"member": "Co(EtCp)2", "note": "With shared crowding, 0 K. The precursor's own deposition leaves 0 K of rev-vdW-DF2's window if its carbon can also become graphite with no barrier. At 375 °C rev-vdW-DF2 favours solid C after Co(EtCp)2, by 0.74 eV an atom. The model keeps such atoms on top, for another dose to remove, so a real film may be less pure, or that solid. The precursor's carbon has no sink in the model's main runs, so any that stays shuts the face, and limits the growth by assumption. A lack of deposition by the precursor alone, or a window's upper end, is therefore no sign that it's stable. In the other limit, if its carbon can also become graphite with no barrier, which may be too easy, the precursor alone first goes on depositing at 200 °C in rev-vdW-DF2. Only bare C atoms and chains become graphite, so any other fragments can jam the face, and delay that by over 100 K. Near or below the simulated amounts of C*, DFT's layers rebuild the face or react, so their saturation is unsure, and a real face may go on reacting.", "rev-vdW-DF2": 25.0, "r²SCAN+rVV10": 25.0, "optB88-vdW": 50.0, "RPBE": 0.0}, {"member": "Co(Me-amd)2", "note": "With shared crowding, 25 K. The precursor's own deposition leaves 0 K of rev-vdW-DF2's window if its carbon can also become graphite with no barrier. At 375 °C rev-vdW-DF2 favours solid C after Co(Me-amd)2, by 0.80 eV an atom. The model keeps such atoms on top, for another dose to remove, so a real film may be less pure, or that solid. The precursor's carbon has no sink in the model's main runs, so any that stays shuts the face, and limits the growth by assumption. A lack of deposition by the precursor alone, or a window's upper end, is therefore no sign that it's stable. In the other limit, if its carbon can also become graphite with no barrier, which may be too easy, the precursor alone first goes on depositing at 250 °C in rev-vdW-DF2. Only bare C atoms and chains become graphite, so any other fragments can jam the face, and delay that by over 100 K. Each functional takes free Co(Me-amd)2 at its own lowest spin, with 1 unpaired electron in rev-vdW-DF2, but 3 in r²SCAN+rVV10. On the face they all began from rev-vdW-DF2's spin, so one that favours another may bind it too weakly, by up to several tenths of an eV. Near or below the simulated amounts of C*, DFT's layers rebuild the face or react, so their saturation is unsure, and a real face may go on reacting.", "rev-vdW-DF2": 75.0, "r²SCAN+rVV10": 75.0, "optB88-vdW": 75.0, "RPBE": 0.0}, {"member": "Co(acac)2", "note": "With shared crowding, 0 K. The precursor's own deposition leaves 0 K of rev-vdW-DF2's window if its carbon can also become graphite with no barrier. At 375 °C rev-vdW-DF2 favours solid C after Co(acac)2, by 0.83 eV an atom. The model keeps such atoms on top, for another dose to remove, so a real film may be less pure, or that solid. With no Hubbard U, rev-vdW-DF2 forms CoO from its elements with a static energy of -1.58 eV, 32% less in size than r²SCAN+rVV10's -2.33, so it may miss an oxide. The precursor's carbon has no sink in the model's main runs, so any that stays shuts the face, and limits the growth by assumption. A lack of deposition by the precursor alone, or a window's upper end, is therefore no sign that it's stable. In the other limit, if its carbon can also become graphite with no barrier, which may be too easy, the precursor alone first goes on depositing at 150 °C in rev-vdW-DF2. Only bare C atoms and chains become graphite, so any other fragments can jam the face, and delay that by over 100 K. Each functional takes free Co(acac)2 at its own lowest spin, with 1 unpaired electron in rev-vdW-DF2, but 3 in r²SCAN+rVV10. On the face they all began from rev-vdW-DF2's spin, so one that favours another may bind it too weakly, by up to several tenths of an eV. Near or below the simulated amounts of C*, DFT's layers rebuild the face or react, so their saturation is unsure, and a real face may go on reacting.", "rev-vdW-DF2": 25.0, "r²SCAN+rVV10": 25.0, "optB88-vdW": 50.0, "RPBE": 0.0}, {"member": "Co(acac)3", "note": "With shared crowding, 75 K. The precursor's own deposition leaves 0 K of rev-vdW-DF2's window if its carbon can also become graphite with no barrier. At 375 °C rev-vdW-DF2 favours solid C after Co(acac)3, by 0.74 eV an atom. The model keeps such atoms on top, for another dose to remove, so a real film may be less pure, or that solid. With no Hubbard U, rev-vdW-DF2 forms CoO from its elements with a static energy of -1.58 eV, 32% less in size than r²SCAN+rVV10's -2.33, so it may miss an oxide. As the precursor lands, a ligand already lets go of much of its hold on the metal, so its binding includes that, and its first barriers aren't those of the whole molecule. Whether a search finds such a form is partly chance, and can make similar precursors' binding differ by over 2 eV. The precursor's carbon has no sink in the model's main runs, so any that stays shuts the face, and limits the growth by assumption. A lack of deposition by the precursor alone, or a window's upper end, is therefore no sign that it's stable. In the other limit, if its carbon can also become graphite with no barrier, which may be too easy, the precursor alone first goes on depositing at 175 °C in rev-vdW-DF2. Only bare C atoms and chains become graphite, so any other fragments can jam the face, and delay that by over 100 K. At 325 °C in r²SCAN+rVV10 the cycles don't settle, but swing, and their mean is given. Such swings need the model's uniform layer, and may not be real. Near or below the simulated amounts of C*, DFT's layers rebuild the face or react, so their saturation is unsure, and a real face may go on reacting.", "rev-vdW-DF2": 25.0, "r²SCAN+rVV10": 25.0, "optB88-vdW": 50.0, "RPBE": 0.0}, {"member": "Co(iPr-amd)2", "note": "With shared crowding, 50 K. The precursor's own deposition leaves 50 K of rev-vdW-DF2's window if its carbon can also become graphite with no barrier. At 375 °C rev-vdW-DF2 favours solid C after Co(iPr-amd)2, by 0.71 eV an atom. The model keeps such atoms on top, for another dose to remove, so a real film may be less pure, or that solid. As the precursor lands, a ligand already lets go of much of its hold on the metal, so its binding includes that, and its first barriers aren't those of the whole molecule. Whether a search finds such a form is partly chance, and can make similar precursors' binding differ by over 2 eV. The precursor's carbon has no sink in the model's main runs, so any that stays shuts the face, and limits the growth by assumption. A lack of deposition by the precursor alone, or a window's upper end, is therefore no sign that it's stable. In the other limit, if its carbon can also become graphite with no barrier, which may be too easy, the precursor alone first goes on depositing at 375 °C in rev-vdW-DF2. Only bare C atoms and chains become graphite, so any other fragments can jam the face, and delay that by over 100 K. Each functional takes free Co(iPr-amd)2 at its own lowest spin, with 1 unpaired electron in rev-vdW-DF2, but 3 in r²SCAN+rVV10 and 3 in RPBE. On the face they all began from rev-vdW-DF2's spin, so one that favours another may bind it too weakly, by up to several tenths of an eV. Near or below the simulated amounts of C*, DFT's layers rebuild the face or react, so their saturation is unsure, and a real face may go on reacting.", "rev-vdW-DF2": 75.0, "r²SCAN+rVV10": 75.0, "optB88-vdW": 100.0, "RPBE": 0.0}, {"member": "Co(tmeda)Cl2", "note": "The precursor's carbon has no sink in the model's main runs, so any that stays shuts the face, and limits the growth by assumption. A lack of deposition by the precursor alone, or a window's upper end, is therefore no sign that it's stable. In the other limit, if its carbon can also become graphite with no barrier, which may be too easy, the precursor alone still stops up to 650 °C in rev-vdW-DF2. Other residues, or fragments that don't reach bare C, can still shut the face, so that is no sign of stability either.", "rev-vdW-DF2": 0.0, "r²SCAN+rVV10": 0.0, "optB88-vdW": 0.0, "RPBE": 0.0}, {"member": "Co2(CO)8", "note": "With no Hubbard U, rev-vdW-DF2 forms CoO from its elements with a static energy of -1.58 eV, 32% less in size than r²SCAN+rVV10's -2.33, so it may miss an oxide. The precursor's carbon has no sink in the model's main runs, so any that stays shuts the face, and limits the growth by assumption. A lack of deposition by the precursor alone, or a window's upper end, is therefore no sign that it's stable. In the other limit, if its carbon can also become graphite with no barrier, which may be too easy, the precursor alone first goes on depositing at 50 °C in rev-vdW-DF2. Only bare C atoms and chains become graphite, so any other fragments can jam the face, and delay that by over 100 K.", "rev-vdW-DF2": 0.0, "r²SCAN+rVV10": 0.0, "optB88-vdW": 0.0, "RPBE": 0.0}, {"member": "CoCl2", "note": "Its outcome depends on steps whose tops weren't found. For this halide the functionals may err downhill. rev-vdW-DF2's enthalpy of 1/2 [CoCl2]2(g) → Co(s) + Cl2(g) at 25 °C is 0.99 eV, 40% under ωB97M-V's 1.66 (which uses the metal's measured sublimation), and optB88-vdW's is near it. So their growth, above all by the precursor alone, may be false or begin too cold. In rev-vdW-DF2 CoCl2's dose is over 10,000 times its vapour pressure at 50 to 225 °C, so it would probably just condense there. The model doesn't let it, so any growth there may be false.", "rev-vdW-DF2": 0.0, "r²SCAN+rVV10": 0.0, "optB88-vdW": 0.0, "RPBE": 0.0}, {"member": "CoCp(CO)2", "note": "With no Hubbard U, rev-vdW-DF2 forms CoO from its elements with a static energy of -1.58 eV, 32% less in size than r²SCAN+rVV10's -2.33, so it may miss an oxide. The precursor's carbon has no sink in the model's main runs, so any that stays shuts the face, and limits the growth by assumption. A lack of deposition by the precursor alone, or a window's upper end, is therefore no sign that it's stable. In the other limit, if its carbon can also become graphite with no barrier, which may be too easy, the precursor alone first goes on depositing at 225 °C in rev-vdW-DF2. Only bare C atoms and chains become graphite, so any other fragments can jam the face, and delay that by over 100 K. Near or below the simulated amounts of C*, DFT's layers rebuild the face or react, so their saturation is unsure, and a real face may go on reacting.", "rev-vdW-DF2": 0.0, "r²SCAN+rVV10": 0.0, "optB88-vdW": 50.0, "RPBE": 0.0}, {"member": "CoCp2", "note": "The precursor's carbon has no sink in the model's main runs, so any that stays shuts the face, and limits the growth by assumption. A lack of deposition by the precursor alone, or a window's upper end, is therefore no sign that it's stable. In the other limit, if its carbon can also become graphite with no barrier, which may be too easy, the precursor alone first goes on depositing at 200 °C in rev-vdW-DF2. Only bare C atoms and chains become graphite, so any other fragments can jam the face, and delay that by over 100 K. Near or below the simulated amounts of C*, DFT's layers rebuild the face or react, so their saturation is unsure, and a real face may go on reacting.", "rev-vdW-DF2": 0.0, "r²SCAN+rVV10": 0.0, "optB88-vdW": 50.0, "RPBE": 0.0}, {"member": "CoH(PF3)4", "note": "With shared crowding, 25 K. Growth counts as self-limited at 500 to 575 °C in rev-vdW-DF2; 625 to 650 °C in r²SCAN+rVV10, though it's unlimited at a lower temperature. Only thresholds tell the two apart, so it may still rise in step with the dose.", "rev-vdW-DF2": 0.0, "r²SCAN+rVV10": 0.0, "optB88-vdW": 0.0, "RPBE": 0.0}], "agreement": {"margin": 25.0, "all methods but RPBE": {"on_each_member's_sign": {"agree": 2, "disagree": 0, "too_close_to_tell": 11}, "on_each_pair's_order": {"agree": 16, "disagree": 0, "too_close_to_tell": 62}}, "all methods": {"on_each_member's_sign": {"agree": 0, "disagree": 0, "too_close_to_tell": 13}, "on_each_pair's_order": {"agree": 0, "disagree": 0, "too_close_to_tell": 78}}, "r²SCAN+rVV10 against rev-vdW-DF2": {"on_each_member's_sign": {"agree": 2, "disagree": 0, "too_close_to_tell": 11}, "on_each_pair's_order": {"agree": 22, "disagree": 0, "too_close_to_tell": 56}, "mean_difference": -1.92, "mean_absolute_difference_as_percent_of_the_mean_size": null, "mean_absolute_difference_in_changes_between_members_as_percent_of_their_mean_size": 14.0}, "optB88-vdW against rev-vdW-DF2": {"on_each_member's_sign": {"agree": 2, "disagree": 0, "too_close_to_tell": 11}, "on_each_pair's_order": {"agree": 16, "disagree": 0, "too_close_to_tell": 62}, "mean_difference": 17.3, "mean_absolute_difference_as_percent_of_the_mean_size": null, "mean_absolute_difference_in_changes_between_members_as_percent_of_their_mean_size": 74.4}, "RPBE against rev-vdW-DF2": {"on_each_member's_sign": {"agree": 0, "disagree": 0, "too_close_to_tell": 13}, "on_each_pair's_order": {"agree": 0, "disagree": 0, "too_close_to_tell": 78}, "mean_difference": -19.2, "mean_absolute_difference_as_percent_of_the_mean_size": null, "mean_absolute_difference_in_changes_between_members_as_percent_of_their_mean_size": 100.0}}}]}